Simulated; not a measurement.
{"property": "how strain changes a point defect's energies", "host": "α-quartz", "formula": "SiO2", "defect": "Hf on a site of Si paired with an interstitial Na", "symbol": "Hf_Si–Na_i", "method": "Plane-wave PAW DFT, in a supercell of 144 sites with one k-point away from Γ, Gaussian smearing of 0.01 eV and no symmetry, at 0 K and without vibrations, dispersion or spin–orbit coupling. Each charge starts from its own lowest site, structure and spin, which a search of many sites, rebonded shapes and random moves had found in r²SCAN and HSE06, without strain and with an older build. HSE06 relaxed the atoms to 0.005 eV/Å without strain, and to 0.01 at each strain of the series. DD-r²SCAN and r²SCAN each moved the atoms again, without strain. Each method has its own lattice and elastic constants, and its cutoff's middle is 510 eV in HSE06, 570 eV in DD-r²SCAN and 570 eV in r²SCAN. DD-r²SCAN is a dielectric-dependent global hybrid on r²SCAN, whose 41.7% of exact exchange is the inverse of r²SCAN's optical permittivity. G₀W₀ gives only the slope of the host's gap, on r²SCAN's orbitals and lattice and among 4×4×2 k-points, and warned that its gap or screening isn't converged. Each relaxed cell was searched for lower electronic states. A strained one starts from the unstrained structure and magnetic order, so another form may come lower under strain. Dipoles come from the stress less the perfect supercell's, averaged over the defect's own symmetry. Charged formation energies have Kumagai and Oba's correction, with r²SCAN's static permittivity and its slope in the strain. Their dipoles take the band edge's own slope, in place of the program's estimated offset.", "known_error": "Against measurements, and as a share of their mean size, HSE06 missed the volumes of 12 dopants in Si, Ge, GaAs and diamond by 20% on average, the pressure shifts of 16 levels in Si, Ge, GaAs and InP by 19%, and the traceless dipoles of 6 defects in Si and diamond by 26%, with every clear sign right. Most of those levels' shifts are largely the band's own. No other host was checked, and so no oxide or nitride.", "definitions": "Strain and stress are positive in tension. The conventional cell's a lies along x and its b in the plane of x and y, and tensors are listed as xx, yy, zz, yz, xz and xy. The elastic dipole is minus the formation energy's slope in the strain, with the atoms' chemical potentials fixed. The relaxation volume is that energy's slope in the pressure, where 1 Å³ is 6.24 meV/GPa. It's the crystal's change of volume at a fixed number of sites. An atom's listed neighbours are only its nearest, and may leave out bonds that are over about a tenth longer. A charged defect's values depend on where its electrons go, and have the Fermi level tied to the valence band's top unless they name the conduction band. Where a strain splits either edge, dipoles and slopes take its mean, while the series takes the highest valence state and the lowest conduction one. Under biaxial strain the crystal is a film on the named plane with a free face, and under uniaxial stress a bar along the named direction with free sides, both by linear elasticity. Slopes are for the printed orientation under each equivalent plane or direction. The series takes at each sign the one that lowers the energy most, as if the defect could turn. The values hold only for the printed form and its copies under the host's symmetry. Any form on an unlike site or along an unlike bond wasn't strained, though it can lie close in energy and have slopes of the other sign.", "notes": ["In this host relaxation volumes, and the slopes that follow from them, can depend on the supercell's size. In r²SCAN a larger supercell changed 5 of 14 tested states' relaxation volumes in this host by 12 to 26%.", "A charged state's volume from the pressure series' energies is rough in this host. A level that involves a strongly relaxed state can depend on the cell. ", "By the search it can also take the charge -1, at which it wasn't strained."], "host_crystal": {"space_group": "P3_221", "a_b_c_Å": {"HSE06": [4.982, 4.982, 5.467], "DD-r²SCAN": [4.904, 4.904, 5.392], "r²SCAN": [4.919, 4.919, 5.416]}, "volume_per_atom_Å3": {"HSE06": 13.06, "DD-r²SCAN": 12.48, "r²SCAN": 12.61}, "bulk_modulus_GPa": {"HSE06": 32, "DD-r²SCAN": 36, "r²SCAN": 38}, "elastic_constants_in_HSE06_GPa": {"C11": 87, "C12": -3, "C13": 7, "C14": 20, "C24": -20, "C33": 94, "C44": 55, "C56": 20, "C66": 45}, "band_gap_eV": {"HSE06": 7.7, "DD-r²SCAN": 10.63, "r²SCAN": 6.61}, "gap_under_pressure_meV_per_GPa": {"HSE06": 105.0, "DD-r²SCAN": 129.0, "r²SCAN": 93.1, "G₀W₀": 77.2}, "dipole_to_add_per_unit_charge_for_the_conduction_band_in_HSE06_eV": [3.5, 3.5, 3.0, 0.0, 0.0, 0.0]}, "states": [{"charge": 1, "net_spin_μB": 0, "structure_in_HSE06": {"point_group_within_0.1_Å": "1", "in_words": "One Na lies between the sites, with 6 O at 2.24 to 2.50 Å and 4 Si at 2.84 to 2.94 Å. One Hf has 4 O at 1.91 to 1.96 Å, and lies 0.25 Å from a site of Si, which in the perfect crystal has 4 neighbours at a mean 1.61 Å. One O has 2 Si at 1.62 to 1.63 Å and 1 Na at 2.26 Å, and lies 0.60 Å from a site of O, which in the perfect crystal has 2 neighbours at a mean 1.61 Å. The host's other largest moves are O by 0.58 Å, O by 0.45 Å, O by 0.45 Å and Si by 0.44 Å.", "nearest_atoms_Å": ["Hf 1.27 0.80 2.10", "O -0.70 -1.54 -1.06", "Na -0.80 0.71 -0.92", "Si 0.33 -1.77 0.18", "Si -2.20 -1.64 -1.68", "O 2.37 -0.01 3.42", "O 2.41 1.58 0.77", "O 0.25 2.22 2.89", "O 0.15 -0.43 1.06", "O -0.53 2.86 -0.34", "O -2.48 -0.14 -2.26", "O 0.60 1.93 -2.46", "O -2.27 1.51 0.94", "O -2.16 -2.74 -2.83", "Si -1.99 3.02 0.40", "Si 0.56 3.26 -1.50"]}, "Bader_charges_and_volumes_in_HSE06": "Na +0.89 e and 8.2 Å³; Hf +2.73 e and 12.4 Å³; O -1.68 e and 15.9 Å³; the perfect host's O -1.68 e and 18.2 Å³; the perfect host's Si +3.35 e and 2.7 Å³", "elastic_dipole_eV": {"HSE06": [2.0, 14.2, 6.6, 1.4, 0.6, 0.2], "DD-r²SCAN": [2.0, 15.4, 7.3, 1.9, 0.9, 0.0], "r²SCAN": [2.3, 15.5, 7.6, 2.1, 0.9, 0.1]}, "relaxation_volume_Å3": {"HSE06": 38.3, "DD-r²SCAN": 36.9, "r²SCAN": 35.9}, "relaxation_volume_with_the_Fermi_level_at_the_conduction_band_Å3": {"HSE06": 55.1, "DD-r²SCAN": 57.6, "r²SCAN": 50.8}, "slopes_of_the_formation_energy": {"meV_per_%_of_biaxial_strain": {"(0 0 1)": {"HSE06": -152, "DD-r²SCAN": -162, "r²SCAN": -160}}, "meV_per_%_of_strain_under_uniaxial_stress": {"[1 0 0]": {"HSE06": -4, "DD-r²SCAN": 16, "r²SCAN": 17}, "[1 1 0]": {"HSE06": -106, "DD-r²SCAN": -109, "r²SCAN": -107}, "[0 1 0]": {"HSE06": -108, "DD-r²SCAN": -114, "r²SCAN": -111}}}}], "agreement_of_the_methods": "Each of the defect's volumes and slopes has 3 methods. Of the 6 that aren't close to zero, they differ on the sign of 1 (the uniaxial slope for the charge +1 on [1 0 0]), and their range is a median 6% of the largest size.", "series_in_HSE06": {"hydrostatic_pressure": {"volume_change_%": [-1.5, 0.0, 1.5], "pressure_GPa": [0.52, 0.0, -0.45], "band_gap_eV": [7.754, 7.702, 7.649], "charge_+1": {"change_in_formation_energy_meV": [117, 0, -107], "the_same_at_the_conduction_band_meV": [169, 0, -160], "mean_distance_from_Na_to_its_6_nearest_O_Å": [2.36, 2.367, 2.373], "mean_distance_from_Hf_to_its_4_nearest_O_Å": [1.923, 1.924, 1.924]}}, "biaxial_strain_on_(0 0 1)": {"strain_%": [-2.0, -1.0, 0.0, 1.0, 2.0], "stress_GPa": [-1.82, -0.88, 0.0, 0.78, 1.53], "volume_change_per_unit_strain": 1.85, "band_gap_eV": [7.834, 7.768, 7.702, 7.633, 7.55], "rise_of_the_valence_top_beyond_its_mean_slope_meV": [-1, -1, 0, 4, 21], "charge_+1": {"change_in_formation_energy_meV": [317, 155, 0, -143, -262], "the_same_at_the_conduction_band_meV": [449, 221, 0, -213, -415], "mean_distance_from_Na_to_its_6_nearest_O_Å": [2.35, 2.358, 2.367, 2.374, 2.379], "mean_distance_from_Hf_to_its_4_nearest_O_Å": [1.924, 1.924, 1.924, 1.924, 1.924]}}, "uniaxial_stress_along_[1 0 0]_unless_another_is_named": {"strain_%": [-1.0, 0.0, 1.0], "stress_GPa": [-0.8, 0.0, 0.8], "volume_change_per_unit_strain": 0.89, "band_gap_eV": [7.733, 7.702, 7.657], "rise_of_the_valence_top_beyond_its_mean_slope_meV": [0, 0, 13], "charge_+1": {"direction": ["[1 0 0]", null, "[0 1 0]"], "change_in_formation_energy_meV": [3, 0, -94], "the_same_at_the_conduction_band_meV": [33, 0, -139], "mean_distance_from_Na_to_its_6_nearest_O_Å": [2.362, 2.367, 2.367], "mean_distance_from_Hf_to_its_4_nearest_O_Å": [1.924, 1.924, 1.924]}}}, "run_times": ["HSE06 relaxation and search for lower states of the perfect supercell, in the DFT code (144 atoms): 24 s on one H200.", "HSE06 relaxation and search for lower states, in the DFT code (145 atoms): 27 s on one H100.", "HSE06 relaxations and searches for lower states under strain of the perfect supercell, in the DFT code (144 atoms): 37 s on one H100.", "HSE06 relaxations and searches for lower states under strain of the perfect supercell, in the DFT code, 3 runs (144 atoms): 38 to 68 s each on one H200.", "HSE06 relaxations and searches for lower states under strain, in the DFT code (145 atoms): 146 s on one H100.", "DD-r²SCAN relaxation and search for lower states of the perfect supercell, in the DFT code (144 atoms): 47 s on one H200.", "DD-r²SCAN relaxation and search for lower states, in the DFT code (145 atoms): 43 s on one H100.", "r²SCAN relaxation and search for lower states of the perfect supercell, in the DFT code (144 atoms): 97 s on 8 vCPUs (AMD EPYC).", "r²SCAN relaxation and search for lower states, in the DFT code (145 atoms): 158 s on 8 vCPUs (AMD EPYC 9755)."]}